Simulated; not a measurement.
{"formula": "AlTa4S8", "space_group": "P6_3/mmc", "property": "orbital make-up of the electronic states", "method": {"name": "r²SCAN, with Löwdin's projections of the states", "program": "our DFT code", "known_error": "In our tests on 61 crystals, our DFT code and VASP agreed within 0.05 eV on a centre and 1 point on a share nine times in ten, but another choice of orbitals often changes a share by 10 to 60% of itself, and typically moves a centre by 0.1 eV, or by 0.3 for an early metal's d and 0.7 for a metal's p."}, "notes": ["Our DFT code projects the states on free atoms' orbitals, made orthogonal by Löwdin's method, and our own script averages over energy, so counts and shares are approximate.", "A shell's centre is the mean energy of the middle 80% of its filled states, over all its element's atoms, and its marks are the means around their 10% and 90% points. Its count includes its share of the bonds, so a formally empty shell has one too.", "Energies are from the Fermi level, and states are counted down to −17 eV. A shell may have gaps between its marks, so its centre is a mean and needn't be a level. Weight in a distant band can pull a mark far out, and the centre too.", "Densities of states are of both spins, and are converged to about 5%, except beside narrow peaks and in dips. Those at the Fermi level are averaged over about 0.1 eV, so beside a steep edge they take in its tail.", "The rest of the states lies in shells that aren't named, such as most elements' outer s, or in no orbital, as between the atoms. Most metals' empty p shells aren't projected on, so their neighbours' counts and shares take in part of that weight.", "These states are calculated without spin–orbit coupling, which would split Ta 5d."], "caution": "The crystal's structure or ground state is in some doubt; see the notes after the results.", "structure": {"cell": {"a": 6.657, "c": 12.105}, "sites": [["Al", "2a", 0, 0, 0], ["Ta", "2b", 0, 0, 0.25], ["Ta", "6h", 0.4942, 0.9884, 0.25], ["S", "4f", "1/3", "2/3", 0.1195], ["S", "12k", 0.1675, 0.335, 0.6208]], "relaxed_in": "r²SCAN", "starting_structure": "a guess, made by putting other elements into another crystal's structure, and relaxing or resizing it with learned potentials"}, "values": {"filled_shells": {"Al 3p": {"electrons_per_atom": 1.7, "centre_eV": null, "lower_mark_eV": null, "upper_mark_eV": -3.3}, "Ta 5d": {"electrons_per_atom": 4.0, "centre_eV": null, "lower_mark_eV": null, "upper_mark_eV": -0.4}, "S 3p": {"electrons_per_atom": 4.5, "centre_eV": -4.11, "lower_mark_eV": -6.5, "upper_mark_eV": -2.1}}, "states_at_the_fermi_level_per_eV_per_atom": 0.25, "mean_states_per_eV_per_atom_in_ranges_from_the_fermi_level": {"−1.5 to 0 eV": 0.36, "−0.3 to 0 eV": 0.31, "0 to 0.3 eV": 0.18, "0 to 1.5 eV": 0.08}, "shares_at_the_fermi_level_percent": {"Ta 5d": 74, "S 3p": 18, "Al 3p": 1, "the rest": 7}, "states_at_the_fermi_level_per_eV_per_atom_of_its_element": {"Al 3p": 0.023, "Ta 5d": 0.6, "S 3p": 0.072}}, "ground_state": {"method": "r²SCAN", "program": "our DFT code", "energy_above_hull_meV_per_atom": 0, "magnetic_order": "none"}, "notes_on_the_results": {"notes": ["Part of Al 3p lies far down, among the s bands, which pull its lower mark down to −14.5 eV, and can pull its centre too, which comes out at −8.80 eV, so neither is given as a value.", "Part of Ta 5d lies far down, among the s bands, which pull its lower mark down to −9.8 eV, and can pull its centre too, which comes out at −3.31 eV, so neither is given as a value.", "Within 1.5 eV of the Fermi level the density of states, per eV and atom and averaged over about 0.1 eV, is highest (0.69) at −0.75 eV. It stays above half of that from −1.03 to −0.23 eV. Within 1.5 eV of the Fermi level it is lowest (0.009) at −1.30 eV.", "The remaining notes are on the crystal's structure and ground state.", "Learned potentials relaxed some other structures of this formula and put them higher, and DFT didn't calculate them, so one may still be lower."]}, "run_times": {"this_property": ["Our DFT code, r²SCAN single point with density of states (26 atoms, 108 k-points, 864-point k-mesh for the density of states): 33 s on 16 vCPUs (AMD EPYC)."]}}